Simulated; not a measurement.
{"property": "local vibrational modes of a defect", "host": "zinc-blende GaAs", "formula": "GaAs", "defect": "Ga on a site of As paired with S on a site of As", "symbol": "Ga_As–S_As", "charge": "+1", "space_group_of_the_host": "F-43m", "series": ["Local modes of S on a site of As paired with another defect, in zinc-blende GaAs", "Local modes of Ga_As–S_As in zinc-blende GaAs, by charge", "Local modes of Ga_As–S_As(+1) across hosts"], "method": "Every value is calculated by DFT, and not measured, in the plane-wave PAW program VASP 6.6.1, and is in the meta-GGA r²SCAN unless it's under another method's name. The cell has 64 sites, on the lattice of r²SCAN in our DFT code, with a shifted 2×2×2 k-mesh, a cutoff of 500 eV and the PAW files As_GW, Ga_d_GW and S_GW. Its charge has a uniform background, and its forces no correction for that. Each run began with a rough one in PBEsol, from neutral atoms, whose mismatch in charge can set off a BRMIX warning there. The form and spin that it starts from were the lowest at this charge in HSE06, in a search of many sites, shapes and spins in our DFT code, on an earlier build, in which this charge is stable for some Fermi levels. That leaves out states whose carrier spreads into the host's bands. Such a search misses a lower form in about 4% of cases. r²SCAN relaxed that start, and moved the light atom (S#1) by ±0.02 Å along three axes. The other force constants began as the perfect supercell's in r²SCAN, with guessed springs for new bonds. Those that a local mode needs were then calculated, by further moves along it, until at least 95% of it lay along calculated moves. That analysis is by our own code. To compare methods, r²SCAN, the screened hybrid HSE06 and the GGAs PBEsol and RPBE were each set to relax the defect in a cell of 64 sites with one k-point, and to move one light atom there along its stiffest axis. All keep that one lattice. Each method's own would change its values. There is no dispersion term, spin–orbit coupling, temperature or zero-point expansion of the lattice.", "lab_check": "For modes of heavier atoms, r²SCAN passed a check against 45 measured lines in semiconductors, with none in an oxide. It found no mode for one. Its harmonic values of the rest were 2.0% off on average and 9% at worst, and its changes between defects in one host were 8% off, with the right sign in 269 of the 270 that were over 3%. HSE06 was about 2% off, and PBEsol and RPBE 3 to 4% too low. Over both H and heavier atoms, 45 isotope shifts were 4.6% off. Most of the measured lines were read in abstracts, reviews and tables, and no mode in a gap of the host's bands was among them.", "known_error": "No larger cell was tried in this host. In silicon, a cell of this size with this k-mesh mostly gave wavenumbers up to 3% lower than one of 216 sites, and another structure for H beside Pt or Ag. Harder PAW files at 950 eV changed 115 defects' modes by 0.5% on average and 7% at most. Moving every atom changed three defects' by at most 0.2%. A mode near a band's edge can count as local in one cell and not in another, and one can be missed if it's weakly localised, above all in a gap, or if it lies mostly on a displaced neighbour. Under 1,000 cm⁻¹ HSE06's values, which come from its forces, are now and then rough. ", "definitions": "A local mode here lies outside the perfect crystal's phonon bands (over 1% above their top, or in a gap and 2.5% clear of them), and has at least 30% of its kinetic energy on the light atoms and their neighbours. The defect's other atoms may have modes of their own, which are given apart, and only where they were calculated and lie over 2% above the bands. The point group is that of the atoms within about 3 Å of the defect, to 0.05 Å. Modes that it makes degenerate are given as one, at their mean, since the cell's shape and its k-points can split them, and can lower the point group too. Wavenumbers are harmonic unless they're called anharmonic, and are for each element's commonest isotope. Whether a mode shows in infrared absorption or Raman scattering isn't calculated. A light atom's force constants and own wavenumbers are with every other atom held, along its three principal axes, and aren't lines of a spectrum. Its quartiles are those of the wavenumbers among which its kinetic energy along that axis is shared once all atoms move. Inside the host's bands these are rough, since they rest mostly on the perfect crystal's force constants, and are no sharp lines. A small v is a vacancy.", "notes": ["In the search another spin lay within about 0.1 eV, so its spin is undecided."], "structure_in_r²SCAN": {"shape": "One Ga lies on a 4-fold site of As, with 4 Ga at 2.44 to 2.47 Å. One S lies on a 4-fold site of As, with 4 Ga at 2.45 to 2.49 Å. Those two atoms are 4.06 Å apart.", "point_group": "Cs", "atoms_Å": {"S#1": "0.000 0.000 0.000", "Ga#2": "1.409 -1.409 1.433", "Ga#3": "-1.463 -1.403 -1.428", "Ga#4": "1.403 1.463 -1.428", "Ga#5": "-1.462 1.462 1.395", "Ga#6": "-2.867 2.869 -0.023"}, "largest_force_left_eV/Å": 0.007}, "electrons_in_r²SCAN": {"net_spin_μB": 2, "moments_in_the_atoms'_spheres_μB": {"Ga#5": 0.06, "Ga#6": 0.25}, "least_gap_within_one_spin_at_the_k_point_eV": 0.32, "energies_of_other_net_spins_above_it_unrelaxed_with_64_sites_and_one_k_point_eV": {"0 μB, with every electron paired (opposed spins weren't tried, and may lie lower)": 0.23, "4 μB": 1.84}}, "top_of_the_host's_phonon_bands_in_r²SCAN": "285 cm⁻¹, from the force constants of a perfect cell of 216 sites. Those lack the long-range field of the longest longitudinal optical waves, which may lie higher, or in a gap. Without that field a gap among the optical bands can also close, and a mode in it then isn't listed.", "local_modes": "In r²SCAN none was found about S#1, whose motion is shared among the host's own modes, or only weakly localised.", "light_atoms_in_r²SCAN": [{"atom": "S#1", "neighbours_Å": {"Ga#2": 2.455, "Ga#3": 2.479, "Ga#4": 2.479, "Ga#5": 2.494}, "principal_axes": [{"axis": "0.56 -0.57 0.60", "force_constant_eV/Å²": 7.04, "own_wavenumber_cm⁻¹": 245, "quartiles_cm⁻¹": [240, 250, 270]}, {"axis": "-0.71 -0.71 0.00", "force_constant_eV/Å²": 6.68, "own_wavenumber_cm⁻¹": 238, "quartiles_cm⁻¹": [230, 250, 260]}, {"axis": "-0.42 0.42 0.80", "force_constant_eV/Å²": 6.22, "own_wavenumber_cm⁻¹": 230, "quartiles_cm⁻¹": [230, 230, 240]}]}], "own_wavenumber_of_S#1_along_its_stiffest_axis": {"by_method_with_64_sites_and_one_k_point_cm⁻¹": {"r²SCAN": 254, "HSE06": 257, "PBEsol": 248, "RPBE": 255}, "methods'_range_as_%_of_their_mean": 3.6}, "bonds_by_method_with_64_sites_and_one_k_point_Å": {"mean from S#1 to Ga#2, Ga#3, Ga#4 and Ga#5": {"r²SCAN": 2.471, "HSE06": 2.468, "PBEsol": 2.463, "RPBE": 2.463}}, "host_crystal": {"primitive_cell_Å": ["2.8340 -2.8341 0.0000", "-2.8340 0.0000 -2.8340", "2.8340 2.8341 0.0000"], "supercell_matrices": {"64 sites": [[2, 4, 2], [2, 0, 2], [2, 0, -2]]}}, "run_times": ["r²SCAN relaxation, force constants and local modes, in VASP, in the small cell, on a 2×2×2 k-mesh (64 atoms): 4,405 s on 32 vCPUs (Intel Xeon).", "r²SCAN relaxation and displacements, in VASP, in the small cell (64 atoms): 768 s on 32 vCPUs (Intel Xeon).", "HSE06 relaxation and displacements, in VASP, in the small cell (64 atoms): 1,725 s on 32 vCPUs (AMD EPYC).", "PBEsol relaxation and displacements, in VASP, in the small cell (64 atoms): 305 s on 32 vCPUs (Intel Xeon).", "RPBE relaxation and displacements, in VASP, in the small cell (64 atoms): 267 s on 32 vCPUs (AMD EPYC).", "r²SCAN single point at another spin, in VASP, in the small cell (64 atoms): 145 s on 16 vCPUs (AMD EPYC).", "r²SCAN single point at another spin, in VASP, in the small cell (64 atoms): 103 s on 32 vCPUs (Intel Xeon)."]}